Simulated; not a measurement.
{"formula": "CrRh2O6", "space_group": "P4_2/mnm", "property": "band gap", "method": {"name": "HSE06, without phonons or spin–orbit coupling", "program": "dft", "known_error": "In our tests HSE06 and r²SCAN disagreed on which magnets are half-metals, as on Co₂MnSi and Co₂FeSi, and we have no test of one spin's gap against measurement."}, "notes": ["HSE06 exaggerates a metal's splitting of the spins, and can make a half-metal of one that really has no such gap, or no moments.", "The calculation keeps the crystal's symmetry, so it could miss a gap that needs orbitals or charges to order, or atoms to pair.", "Spin–orbit coupling, which is left out, can open a gap in a partly filled 4d or 5d shell.", "The remaining notes are on the crystal's structure and ground state.", "Without a U, r²SCAN can turn an insulating oxide or halide with moments into a metal.", "r²SCAN can give a metal moments that are too large, or that the real one lacks, and can choose the wrong order."], "caution": "The crystal's structure or ground state is in some doubt; see the notes after the results.", "values": {"band_gap_eV": 0.0, "gap_of_one_spin_eV": 2.76}, "structure": {"cell": {"a": 4.468, "c": 9.085}, "sites": [["Cr", "2a", 0, 0, 0], ["Rh", "4e", 0, 0, 0.3324], ["O", "4f", 0.2996, 0.2996, 0], ["O", "8j", 0.3076, 0.3076, 0.3383]], "relaxed_in": "r²SCAN", "starting_structure": "a guess, made by putting other elements into another crystal's structure, and relaxing or resizing it with learned potentials"}, "ground_state": {"method": "r²SCAN", "program": "dft", "energy_above_hull_meV_per_atom": 0, "band_gap_eV": 0.0, "magnetic_order": "ferrimagnetic"}, "notes_on_the_results": {"notes": ["It is a half-metal in HSE06: the minority spin has a gap of 2.76 eV, with the Fermi level about 0.9 eV above the gap's lower edge.", "In r²SCAN it isn't a half-metal.", "The remaining notes are on the crystal's structure and ground state.", "The ground state leaves out spin–orbit coupling, which is strong on Rh, and can change or remove the moments, and with them the order and any gap."]}, "run_times": {"this_property": ["HSE06 single point with band energies, 2 runs (18 atoms, 72 k-points, bands at 11 k-points, spin-polarised): 65 to 74 s each on 16 vCPUs (AMD EPYC).", "PBEsol+U single point, 6 runs (18 atoms, 16 k-points, spin-polarised): 7 to 13 s each on 4 vCPUs (AMD EPYC), summing to 56 s.", "PBEsol+U search for the lowest filling of the orbitals (18 atoms, 16 k-points, spin-polarised, light settings): 12 s on 4 vCPUs (AMD EPYC).", "Together these used 42 vCPU-minutes."]}}